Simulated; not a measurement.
{"formula": "Na4MnN3", "space_group": "C2/c", "property": "effective masses", "method": {"name": "r²SCAN without spin–orbit coupling or phonons, as the bare bands' conductivity masses, averaged over each edge's carriers at 300 K", "program": "The DFT code and BoltzTraP2 26.3.1"}, "notes": ["A carrier's mass is the harmonic mean over directions.", "The distance to the next band is the least at one k-point, among the states within 0.1 eV of the edge.", "Coordinates of k are in the reciprocal axes of the conventional cell.", "The remaining notes are on the crystal's structure and ground state.", "The gap in r²SCAN is typically 20 to 30% too narrow, by our tests."], "caution": "Some of these results are doubtful; see the notes after them.", "values": {"electron_mass_mₑ": 9.7, "electron_masses_by_direction_mₑ": {"at 6° from c": 5.3, "at 6° from the normal to the bc plane": 14, "along b": 19}, "electron_density_of_states_mass_mₑ": 20, "effective_density_of_conduction_states_at_300_K_per_cm3": 2.2e+21, "conduction_bottom_at": "near k = (0, 0.44, 0)", "distance_to_the_next_conduction_band_eV": 0.0, "hole_mass_mₑ": 4.0, "hole_masses_by_direction_mₑ": {"along c": 1.5, "normal to the bc plane": 17, "along b": 35}, "hole_density_of_states_mass_mₑ": 11, "effective_density_of_valence_states_at_300_K_per_cm3": 9e+20, "valence_top_at": "near k = (0.33, 0.06, 0)", "distance_to_the_next_valence_band_eV": 0.11}, "structure": {"cell": {"a": 10.244, "b": 6.154, "c": 8.563, "beta": 117.35}, "sites": [["Na", "8f", 0.0907, 0.1794, 0.4621], ["Na", "8f", 0.2276, 0.3576, 0.1345], ["Mn", "4e", 0, 0.6178, 0.25], ["N", "4e", 0, 0.8873, 0.25], ["N", "8f", 0.16, 0.487, 0.3435]], "relaxed_in": "r²SCAN", "starting_structure": "a guess, made by putting other elements into another crystal's structure, and relaxing or resizing it with learned potentials"}, "ground_state": {"method": "r²SCAN", "program": "dft", "energy_above_hull_meV_per_atom": 0, "magnetic_order": "none"}, "notes_on_the_results": {"notes": ["HSE06 puts the conduction bottom near k = (0, 0.5, 0), so the electrons' masses may differ from these.", "HSE06 puts the valence top near k = (0, 0.5, 0), so the holes' masses may differ from these.", "The gap of these bands, 1.72 eV, is well under HSE06's with spin–orbit coupling, 2.99, but HSE06 can overstate the gaps of such compounds, so either may be the nearer.", "The remaining notes are on the crystal's structure and ground state.", "The crystal's relaxation began in space group Cc with 16 atoms in the primitive cell, and ended within 0.03 Å of the higher symmetry of space group C2/c."], "on_the_method": {"known_error": "We have no test on bands as narrow as its electrons' and holes', whose masses depend strongly on the functional, and whose real carriers often hop as small polarons."}}, "run_times": {"this_property": ["r²SCAN single point with band energies, 5 runs (16 atoms, 48 k-points): from 8 s (bands at 69 k-points) to 27 s (bands at 320 k-points) on 16 vCPUs (AMD EPYC), summing to 85 s.", "r²SCAN single point with band energies (16 atoms, 48 k-points, bands at 1 k-point): 10 s on 4 vCPUs (AMD EPYC).", "BoltzTraP2, band interpolation and Boltzmann transport (16 atoms, 7 bands, 507 irreducible k-points): 7 s on 4 vCPUs (Intel Xeon).", "Together these used 24 vCPU-minutes."]}}